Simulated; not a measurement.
{"formula": "V3Mn8In", "space_group": "P3m1", "property": "altermagnetism and spin splitting", "method": {"name": "r²SCAN", "program": "dft", "known_error": "Its classing of a given order agreed with a second analysis for all 137 antiferromagnets in our tests, so it is as sure as the calculated order and structure."}, "notes": ["The remaining notes are on the crystal's structure and ground state.", "r²SCAN can give a metal moments that are too large, or that the real one lacks, and can choose the wrong order.", "r²SCAN's large moments on Mn made several metals' volumes over 5% too large in our tests."], "caution": "The crystal's structure or ground state is in some doubt; see the notes after the results.", "structure": {"cell": {"a": 5.026, "c": 7.946}, "sites": [["V", "1a", 0, 0, 0], ["V", "1a", 0, 0, 0.362], ["V", "1b", "1/3", "2/3", 0.4943], ["Mn", "1c", "2/3", "1/3", 0.4299], ["Mn", "1c", "2/3", "1/3", 0.9325], ["Mn", "3d", 0.4953, 0.5047, 0.1894], ["Mn", "3d", 0.8391, 0.1609, 0.6729], ["In", "1b", "1/3", "2/3", 0.865]], "relaxed_in": "r²SCAN", "starting_structure": "a guess, made by putting other elements into a known structure and scaling its cell"}, "values": {"is_altermagnet": false, "largest_spin_moment_within_a_sphere_μB": 3.31}, "ground_state": {"method": "r²SCAN", "program": "dft", "energy_above_hull_meV_per_atom": 189, "magnetic_order": "antiferromagnetic"}, "notes_on_the_results": {"notes": ["In the calculated order, spins are opposed in all of the Mn1–Mn3 pairs at 2.42 Å and in 2/3 of the Mn4–Mn4 pairs at 2.43 Å. An element's sites are numbered as they come in the structure. The real crystal's pattern can be another.", "It isn't an altermagnet, since a translation takes one spin's atoms to the other's, which makes the two spins' bands the same at every k-point. None of the orders that were searched is one.", "The remaining notes are on the crystal's structure and ground state.", "In its magnetic order, a distortion strains the crystal by up to 0.7% and shifts atoms by up to 0.08 Å, which is averaged out in the structure that is given."]}}